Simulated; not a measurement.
{"series": "Adsorption of the hydrogen halides on fluorinated rutile SnO₂(110), with 4.7 terminal F and 4.7 bridging F per nm²", "what_changes": "the halogen", "about": "These values are gathered from the members' own records, and the series may have further members that aren't given here. A pair of members is compared in the methods that have both. The methods disagree on it if two put it in opposite orders, each by more than any stated margin, and it's otherwise too close to tell if one is within that margin. Signs are counted likewise. A percentage is null where the mean size is within the margin. Agreement between methods doesn't show that they're right.", "quantities": [{"quantity": "adsorption energy, in eV", "methods_and_checks": ["Plane-wave PAW DFT, with one adsorbate in a periodic slab's cell. A learned potential proposed the poses, r²SCAN+rVV10 relaxed the best, and the other functionals took its lowest structure, which they relaxed again on metals and left as it was elsewhere, so another form may be lower in them. Each value is for the lowest structure found in which the adsorbate stays whole, counted from the clean slab and the free adsorbate, and is negative for binding. A member that reacted in every start, or in effect in its lowest structure, is missing. Reactions weren't searched for and no barrier was calculated, so a member with no remark on a lower product may be only metastable too. Members can also differ in their cell, as each one's coverage shows, and unlike surfaces in their slab's thickness and in how fully they're ended."], "members": [{"member": "HF", "note": "0.8 per nm²; hydrogen-bonded; its class is unchecked against measurements", "r²SCAN+rVV10": -0.48, "rev-vdW-DF2": -0.34, "RPBE-D3": -0.25, "HSE06-D3": -0.37, "ωB97M-V": -0.43}, {"member": "HCl", "note": "0.8 per nm²; hydrogen-bonded; its class is unchecked against measurements", "r²SCAN+rVV10": -0.34, "rev-vdW-DF2": -0.28, "RPBE-D3": -0.26, "HSE06-D3": -0.33, "ωB97M-V": -0.31}, {"member": "HBr", "note": "0.8 per nm²; hydrogen-bonded; its class is unchecked against measurements", "r²SCAN+rVV10": -0.34, "rev-vdW-DF2": -0.33, "RPBE-D3": -0.3, "HSE06-D3": -0.35, "ωB97M-V": -0.3}], "agreement": {"margin": 0.05, "all methods": {"on_each_member's_sign": {"agree": 3, "disagree": 0}, "on_each_pair's_order": {"agree": 0, "disagree": 0, "too_close_to_tell": 3}}, "rev-vdW-DF2 against r²SCAN+rVV10": {"on_each_member's_sign": {"agree": 3, "disagree": 0}, "on_each_pair's_order": {"agree": 1, "disagree": 0, "too_close_to_tell": 2}, "mean_difference": 0.07, "mean_absolute_difference_as_percent_of_the_mean_size": 18.1, "mean_absolute_difference_in_changes_between_members_as_percent_of_their_mean_size": 92.9}, "RPBE-D3 against r²SCAN+rVV10": {"on_each_member's_sign": {"agree": 3, "disagree": 0}, "on_each_pair's_order": {"agree": 0, "disagree": 0, "too_close_to_tell": 3}, "mean_difference": 0.117, "mean_absolute_difference_as_percent_of_the_mean_size": 30.2, "mean_absolute_difference_in_changes_between_members_as_percent_of_their_mean_size": 135.7}, "HSE06-D3 against r²SCAN+rVV10": {"on_each_member's_sign": {"agree": 3, "disagree": 0}, "on_each_pair's_order": {"agree": 0, "disagree": 0, "too_close_to_tell": 3}, "mean_difference": 0.0367, "mean_absolute_difference_as_percent_of_the_mean_size": 11.2, "mean_absolute_difference_in_changes_between_members_as_percent_of_their_mean_size": 85.7}, "ωB97M-V against r²SCAN+rVV10": {"on_each_member's_sign": {"agree": 3, "disagree": 0}, "on_each_pair's_order": {"agree": 2, "disagree": 0, "too_close_to_tell": 1}, "mean_difference": 0.04, "mean_absolute_difference_as_percent_of_the_mean_size": 10.3, "mean_absolute_difference_in_changes_between_members_as_percent_of_their_mean_size": 14.3}}}]}